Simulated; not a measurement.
{"series": "Adsorption of the hydrogen halides on Si(100)-(2×1), with one OH and one H on each dimer, and every OH on the same side of the row", "what_changes": "the halogen", "about": "These values are gathered from the members' own records, and the series may have further members that aren't given here. A pair of members is compared in the methods that have both. The methods disagree on it if two put it in opposite orders, each by more than any stated margin, and it's otherwise too close to tell if one is within that margin. Signs are counted likewise. A percentage is null where the mean size is within the margin. Agreement between methods doesn't show that they're right.", "quantities": [{"quantity": "adsorption energy, in eV", "methods_and_checks": ["Plane-wave PAW DFT, with one adsorbate in a periodic slab's cell. A learned potential proposed the poses, r²SCAN+rVV10 relaxed the best, and the other functionals took its lowest structure, which they relaxed again on metals and left as it was elsewhere, so another form may be lower in them. Each value is for the lowest structure found in which the adsorbate stays whole, counted from the clean slab and the free adsorbate, and is negative for binding. A member that reacted in every start, or in effect in its lowest structure, is missing. Reactions weren't searched for and no barrier was calculated, so a member with no remark on a lower product may be only metastable too. Members can also differ in their cell, as each one's coverage shows, and unlike surfaces in their slab's thickness and in how fully they're ended."], "members": [{"member": "HF", "note": "0.8 per nm²; hydrogen-bonded; counted from a metastable form of the clean slab; its class is unchecked against measurements", "r²SCAN+rVV10": -0.73, "rev-vdW-DF2": -0.7, "RPBE-D3": -0.61, "HSE06-D3": -0.69, "ωB97M-V": -0.66}, {"member": "HCl", "note": "0.8 per nm²; hydrogen-bonded; counted from a metastable form of the clean slab; its class is unchecked against measurements", "r²SCAN+rVV10": -0.53, "rev-vdW-DF2": -0.52, "RPBE-D3": -0.44, "HSE06-D3": -0.54, "ωB97M-V": -0.46}, {"member": "HBr", "note": "0.8 per nm²; hydrogen-bonded; counted from a metastable form of the clean slab; the search also met a lower product of a reaction, at -0.53 eV in r²SCAN+rVV10; its class is unchecked against measurements", "r²SCAN+rVV10": -0.51, "rev-vdW-DF2": -0.48, "RPBE-D3": -0.42, "HSE06-D3": -0.51, "ωB97M-V": -0.38}, {"member": "HI", "note": "0.8 per nm²; hydrogen-bonded; counted from a metastable form of the clean slab; the search also met a lower product of a reaction, at -0.60 eV in r²SCAN+rVV10; its class is unchecked against measurements", "r²SCAN+rVV10": -0.31, "rev-vdW-DF2": -0.31, "RPBE-D3": -0.28, "HSE06-D3": -0.39, "ωB97M-V": -0.32}], "agreement": {"margin": 0.05, "all methods": {"on_each_member's_sign": {"agree": 4, "disagree": 0}, "on_each_pair's_order": {"agree": 5, "disagree": 0, "too_close_to_tell": 1}}, "rev-vdW-DF2 against r²SCAN+rVV10": {"on_each_member's_sign": {"agree": 4, "disagree": 0}, "on_each_pair's_order": {"agree": 5, "disagree": 0, "too_close_to_tell": 1}, "mean_difference": 0.0175, "mean_absolute_difference_as_percent_of_the_mean_size": 3.4, "mean_absolute_difference_in_changes_between_members_as_percent_of_their_mean_size": 8.6}, "RPBE-D3 against r²SCAN+rVV10": {"on_each_member's_sign": {"agree": 4, "disagree": 0}, "on_each_pair's_order": {"agree": 5, "disagree": 0, "too_close_to_tell": 1}, "mean_difference": 0.0825, "mean_absolute_difference_as_percent_of_the_mean_size": 15.9, "mean_absolute_difference_in_changes_between_members_as_percent_of_their_mean_size": 21.1}, "HSE06-D3 against r²SCAN+rVV10": {"on_each_member's_sign": {"agree": 4, "disagree": 0}, "on_each_pair's_order": {"agree": 5, "disagree": 0, "too_close_to_tell": 1}, "mean_difference": -0.0125, "mean_absolute_difference_as_percent_of_the_mean_size": 6.3, "mean_absolute_difference_in_changes_between_members_as_percent_of_their_mean_size": 28.9}, "ωB97M-V against r²SCAN+rVV10": {"on_each_member's_sign": {"agree": 4, "disagree": 0}, "on_each_pair's_order": {"agree": 5, "disagree": 0, "too_close_to_tell": 1}, "mean_difference": 0.065, "mean_absolute_difference_as_percent_of_the_mean_size": 13.5, "mean_absolute_difference_in_changes_between_members_as_percent_of_their_mean_size": 32.8}}}]}